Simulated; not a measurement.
{"formula": "Ru5AuGa6", "space_group": "Immm", "property": "orbital make-up of the electronic states", "method": {"name": "r²SCAN, with Löwdin's projections of the states", "program": "our DFT code", "known_error": "In our tests on 61 crystals, our DFT code and VASP agreed within 0.05 eV on a centre and 1 point on a share nine times in ten, but another choice of orbitals often changes a share by 10 to 60% of itself, and typically moves a centre by 0.1 eV, or by 0.3 for an early metal's d and 0.7 for a metal's p."}, "notes": ["Our DFT code projects the states on free atoms' orbitals, made orthogonal by Löwdin's method, and our own script averages over energy, so counts and shares are approximate.", "A shell's centre is the mean energy of the middle 80% of its filled states, over all its element's atoms, and its marks are the means around their 10% and 90% points. Its count includes its share of the bonds, so a formally empty shell has one too.", "Energies are from the Fermi level, and states are counted down to −12 eV, or −17 for Ga 4s and Ga 4p. A shell may have gaps between its marks, so its centre is a mean and needn't be a level. Weight in a distant band can pull a mark far out, and the centre too.", "Densities of states are of both spins, and are converged to about 5%, except beside narrow peaks and in dips. Those at the Fermi level are averaged over about 0.1 eV, so beside a steep edge they take in its tail.", "The rest of the states lies in shells that aren't named, such as most elements' outer s, or in no orbital, as between the atoms. Most metals' empty p shells aren't projected on, so their neighbours' counts and shares take in part of that weight.", "These states are calculated without spin–orbit coupling, which would split Au 5d."], "structure": {"cell": {"a": 4.265, "b": 6.088, "c": 12.781}, "sites": [["Ru", "2a", 0, 0, 0], ["Ru", "4i", 0, 0, 0.3457], ["Ru", "4j", 0.5, 0, 0.1699], ["Au", "2d", 0.5, 0, 0.5], ["Ga", "4h", 0, 0.2726, 0.5], ["Ga", "8l", 0, 0.238, 0.1742]], "relaxed_in": "r²SCAN", "starting_structure": "a guess, made by putting other elements into another crystal's structure, and relaxing or resizing it with learned potentials"}, "values": {"filled_shells": {"Ru 4d": {"electrons_per_atom": 7.5, "centre_eV": -2.1, "lower_mark_eV": -5.1, "upper_mark_eV": -0.5}, "Au 5d": {"electrons_per_atom": 9.5, "centre_eV": -5.63, "lower_mark_eV": -7.3, "upper_mark_eV": -3.1}, "Ga 4s": {"electrons_per_atom": 1.0, "centre_eV": -7.62, "lower_mark_eV": -9.9, "upper_mark_eV": -4.1}, "Ga 4p": {"electrons_per_atom": 2.0, "centre_eV": -4.26, "lower_mark_eV": -8.4, "upper_mark_eV": -1.3}}, "states_at_the_fermi_level_per_eV_per_atom": 0.28, "mean_states_per_eV_per_atom_in_ranges_from_the_fermi_level": {"−1.5 to 0 eV": 0.98, "−0.3 to 0 eV": 0.42, "0 to 0.3 eV": 0.27, "0 to 1.5 eV": 0.25}, "shares_at_the_fermi_level_percent": {"Ru 4d": 72, "Ga 4p": 16, "Ga 4s": 3, "Au 5d": 3, "the rest": 6}, "states_at_the_fermi_level_per_eV_per_atom_of_its_element": {"Ru 4d": 0.48, "Au 5d": 0.087, "Ga 4s": 0.018, "Ga 4p": 0.092}}, "ground_state": {"method": "r²SCAN", "program": "our DFT code", "energy_above_hull_meV_per_atom": 0, "magnetic_order": "none"}, "notes_on_the_results": {"notes": ["Within 1.5 eV of the Fermi level the density of states, per eV and atom and averaged over about 0.1 eV, is highest (1.31) at −1.45 eV. It stays above half of that from −2.03 to −0.28 eV, which reaches beyond those 1.5 eV. Within 1.5 eV of the Fermi level it is lowest (0.16) at +0.80 eV."]}, "run_times": {"this_property": ["Our DFT code, r²SCAN single point with density of states (12 atoms, 9×9×9 k-mesh, 16×16×16 k-mesh for the density of states): 46 s on 16 vCPUs (AMD EPYC)."]}}